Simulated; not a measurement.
{"series": "Adsorption of single atoms on Si(100)-(2×1), with one Cl on each dimer atom", "what_changes": "the element", "about": "These values are gathered from the members' own records, and the series may have further members that aren't given here. A pair of members is compared in the methods that have both. The methods disagree on it if two put it in opposite orders, each by more than any stated margin, and it's otherwise too close to tell if one is within that margin. Signs are counted likewise. A percentage is null where the mean size is within the margin. Agreement between methods doesn't show that they're right.", "quantities": [{"quantity": "adsorption energy, in eV", "methods_and_checks": ["Plane-wave PAW DFT, with one adsorbate in a periodic slab's cell. A learned potential proposed the poses, r²SCAN+rVV10 relaxed the best, and the other functionals took its lowest structure, which they relaxed again on metals and left as it was elsewhere, so another form may be lower in them. Each value is for the lowest structure found in which the adsorbate stays whole, counted from the clean slab and the free adsorbate, and is negative for binding. A member that reacted in every start, or in effect in its lowest structure, is missing. Reactions weren't searched for and no barrier was calculated, so a member with no remark on a lower product may be only metastable too. Members can also differ in their cell, as each one's coverage shows, and unlike surfaces in their slab's thickness and in how fully they're ended."], "members": [{"member": "H", "note": "0.8 per nm²; H bonded to the surface's Si at 1.49 Å, with 1 Si–Si bond of the slab opened, reaching below the outermost atoms; its class is unchecked against measurements", "r²SCAN+rVV10": -1.29, "rev-vdW-DF2": -1.34, "RPBE-D3": -1.24, "HSE06-D3": -1.23, "ωB97M-V": -1.25}, {"member": "N", "note": "0.8 per nm²; N bonded to the surface's Si at 1.65 Å, with 1 Si–Si bond of the slab opened, reaching below the outermost atoms; its class is unchecked against measurements; its own record has a doubt", "r²SCAN+rVV10": -4.79, "rev-vdW-DF2": -5.02, "RPBE-D3": -4.63, "HSE06-D3": -4.6}, {"member": "F", "note": "0.8 per nm²; F bonded to the surface's Si at 1.61 Å, with 1 Si–Si bond of the slab opened, reaching below the outermost atoms; its class is unchecked against measurements", "r²SCAN+rVV10": -3.79, "rev-vdW-DF2": -3.86, "RPBE-D3": -3.51, "HSE06-D3": -3.57, "ωB97M-V": -3.69}, {"member": "S", "note": "0.8 per nm²; S bonded to the surface's Si at 2.13 Å, with 1 Si–Si bond of the slab opened; its class is unchecked against measurements", "r²SCAN+rVV10": -4.21, "rev-vdW-DF2": -4.11, "RPBE-D3": -3.78, "HSE06-D3": -4.23, "ωB97M-V": -4.22}, {"member": "Cl", "note": "0.8 per nm²; Cl bonded to the surface's Si at 2.06 Å, with 1 Si–Si bond of the slab opened, reaching below the outermost atoms; its class is unchecked against measurements", "r²SCAN+rVV10": -1.6, "rev-vdW-DF2": -1.57, "RPBE-D3": -1.29, "HSE06-D3": -1.6, "ωB97M-V": -1.49}, {"member": "Br", "note": "0.8 per nm²; Br bonded to the surface's Si at 2.25 Å, with 1 Si–Si bond of the slab opened; its class is unchecked against measurements", "r²SCAN+rVV10": -1.01, "rev-vdW-DF2": -0.97, "RPBE-D3": -0.67, "HSE06-D3": -1.02, "ωB97M-V": -0.82}], "agreement": {"margin": 0.05, "all methods": {"on_each_member's_sign": {"agree": 6, "disagree": 0}, "on_each_pair's_order": {"agree": 14, "disagree": 0, "too_close_to_tell": 1}}, "rev-vdW-DF2 against r²SCAN+rVV10": {"on_each_member's_sign": {"agree": 6, "disagree": 0}, "on_each_pair's_order": {"agree": 15, "disagree": 0}, "mean_difference": -0.03, "mean_absolute_difference_as_percent_of_the_mean_size": 3.1, "mean_absolute_difference_in_changes_between_members_as_percent_of_their_mean_size": 6.9}, "RPBE-D3 against r²SCAN+rVV10": {"on_each_member's_sign": {"agree": 6, "disagree": 0}, "on_each_pair's_order": {"agree": 14, "disagree": 0, "too_close_to_tell": 1}, "mean_difference": 0.262, "mean_absolute_difference_as_percent_of_the_mean_size": 9.4, "mean_absolute_difference_in_changes_between_members_as_percent_of_their_mean_size": 8.3}, "HSE06-D3 against r²SCAN+rVV10": {"on_each_member's_sign": {"agree": 6, "disagree": 0}, "on_each_pair's_order": {"agree": 15, "disagree": 0}, "mean_difference": 0.0733, "mean_absolute_difference_as_percent_of_the_mean_size": 3.0, "mean_absolute_difference_in_changes_between_members_as_percent_of_their_mean_size": 6.2}, "ωB97M-V against r²SCAN+rVV10": {"on_each_member's_sign": {"agree": 5, "disagree": 0}, "on_each_pair's_order": {"agree": 10, "disagree": 0}, "mean_difference": 0.086, "mean_absolute_difference_as_percent_of_the_mean_size": 3.8, "mean_absolute_difference_in_changes_between_members_as_percent_of_their_mean_size": 5.3}}}]}